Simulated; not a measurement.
{"subject": "Diffusion of C in place of Si, with one Si vacancy, along the (110) twin boundary of NiSi (MnP type)", "series": ["Vacancies, alone or with a guest, diffusing along the (110) twin boundary of NiSi (MnP type), in which the moving element changes", "Diffusion of C in place of Si, with one Si vacancy, along grain boundaries of NiSi (MnP type), in which the boundary changes"], "method": "Plane-wave PAW r²SCAN, at a cutoff of 480 eV, with no spin–orbit coupling, zero-point energy, tunnelling or entropy. The periodic cell has 144 sites and one defect, 8.3 Å from its images. Its size is fixed, as are the atoms at its second boundary, 12.5 Å away. The perfect crystal's cell has 96 sites, and meshes that are about as dense. A learned potential proposed the defect's forms and the hops between them, some of several atoms at once, within about 4.5 Å of the boundary. An optimiser of ours then relaxed on r²SCAN's forces the forms that might be lowest, and the forms and saddles of the lowest routes, aiming at 0.03 eV/Å, on 6 k-points and with a Gaussian smearing of 0.25 eV. Those runs had no spin. It passed by those of the host's hops that the potential, corrected by the case's DFT results, put about 0.3 eV or more under their route's top. Hops in which atoms pass from site to site in a ring round the cell, or that take an antisite about half its width from the rest of the defect, were left out. Each relaxed hop was traced from end to end, in steps that move no atom by more than about 1 Å, so a short one may have no points but its ends and its top. No frequencies were calculated. Each energy is a single point on 36 k-points, with a search for lower electronic states, extrapolated from a smearing of 0.15 eV. There the program solves a few k-points and interpolates to the rest, and the search's trials take a coarser mesh. The other methods are such single points on r²SCAN's deciding structures, on 36 k-points, scaled to their own volume of NiSi: PBEsol (390 eV, lengths × 0.9978) and RPBE (390 eV, lengths × 1.0162). Lengths, charges and moments are r²SCAN's. A route is a chain of hops that carries C on without end, at least partly along the named direction, and its migration barrier is its highest point over that defect's lowest form. A guest and its vacancy or extra atom travel together, within about half the cell's width, so routes on which they part are left out. Of the host's atoms only Si was sent from site to site, so forms and routes with antisites weren't sought, though any that turned up count. They could raise or lower the barrier. Each migration barrier counts from the lowest state in its own cell, so where the boundary binds the mover it can have a higher one than the crystal and still carry more.", "known_errors": "In random cases without a gap, a second search, twice as hard and on another potential, changed the easiest direction's value by 0.03 eV on average (2% of the mean value), and by over 0.1 eV in 4 of 32, and the other direction's by 0.02 eV on average (1% of the mean value), and by over 0.1 eV in 3 of 32. In tests, mostly of metals' grain boundaries, a new search in a cell of about twice the area changed the easiest direction's value by 0.15 eV on average (8% of the mean value), and by over 0.1 eV in 7 of 12, and the other direction's by 0.13 eV on average (6% of the mean value), and by over 0.1 eV in 3 of 11. One ordered boundary or interface at 0 K isn't a real one, which is more disordered and has many routes. ", "lab_check": "Too few measurements could be compared to pass or fail our migration barriers in conducting compounds. The mean error of r²SCAN was 1.56 eV for 3 loosely measured activation energies of guests in films of TiN (205% of their size, with all of ours too high). Such measurements disagree widely, and a film may have open gaps between its grains.", "clean_boundary": {"method": "r²SCAN", "crystal": "MnP type", "disorientation_deg": 66.63, "energy_J_m2": 0.647, "excess_volume_A": -0.05, "work_of_separation_J_m2": 3.24, "roomiest_hole_radius_A": 1.94, "roomiest_hole_radius_in_the_bulk_A": 1.93, "repeat_in_coincidence_cells": 1, "found_by": "A search of 999 trials on interatomic potentials, ranked by the learned PET-MAD, varied the grains' slide, the boundary's number of atoms and its repeat, at the crystal's composition. r²SCAN relaxed the lowest candidates, and this is the lowest of those that ended soundly, or the simplest that ties with it."}, "in_the_perfect_crystal": [{"defect": "C in place of Si, with one Si vacancy", "searched": {"PET-MAD": {"starts": 53, "forms": 26, "paths": 148}, "r²SCAN": {"forms": 6, "paths": 2, "further_tops_looked_at": 3}}, "forms": [{"form": "A", "C": {"neighbours_A": {"Ni": [1.95, 1.96, 1.99, 2.01, 2.1]}, "next_atom_beyond_those_A": 2.59, "Voronoi_volume_A3": 9.9, "from_the_nearest_Si_site_A": 0.57, "Bader_charge_e": -0.77}, "emptiest_Si_site_before_it_was_emptied": {"neighbours_A": {"Ni": [2.26, 2.31, 2.31, 2.36, 2.39, 2.39], "Si": [2.65, 2.65]}, "next_atom_beyond_those_A": 3.16, "Voronoi_volume_A3": 12.3}, "nearest_atom_to_that_site_now_A": 2.32, "C_to_that_A": 2.98, "over_the_lowest_form_eV": {"r²SCAN": 0.0}}, {"form": "B", "C": {"neighbours_A": {"Ni": [1.95, 1.95, 1.97, 2.04, 2.04]}, "next_atom_beyond_those_A": 2.84, "Voronoi_volume_A3": 10.0, "from_the_nearest_Si_site_A": 0.49, "Bader_charge_e": -0.76}, "emptiest_Si_site_before_it_was_emptied": {"neighbours_A": {"Ni": [2.26, 2.31, 2.31, 2.36, 2.39, 2.39], "Si": [2.65, 2.65]}, "next_atom_beyond_those_A": 3.16, "Voronoi_volume_A3": 12.3}, "nearest_atom_to_that_site_now_A": 2.25, "C_to_that_A": 2.67, "over_the_lowest_form_eV": {"r²SCAN": 0.02}}, {"form": "C", "C": {"neighbours_A": {"Ni": [1.94, 1.95, 2.08, 2.09, 2.23, 2.29]}, "next_atom_beyond_those_A": 2.7, "Voronoi_volume_A3": 9.8, "from_the_nearest_Si_site_A": 0.18, "Bader_charge_e": -0.8}, "emptiest_Si_site_before_it_was_emptied": {"neighbours_A": {"Ni": [2.26, 2.31, 2.31, 2.36, 2.39, 2.39], "Si": [2.65, 2.65]}, "next_atom_beyond_those_A": 3.16, "Voronoi_volume_A3": 12.3}, "nearest_atom_to_that_site_now_A": 2.16, "C_to_that_A": 2.71, "over_the_lowest_form_eV": {"r²SCAN": 0.07}}, {"form": "D", "C": {"neighbours_A": {"Si": [1.92], "Ni": [1.96, 2.09, 2.09]}, "next_atom_beyond_those_A": 2.35, "Voronoi_volume_A3": 10.3, "from_the_nearest_Si_site_A": 0.24, "Bader_charge_e": -1.22}, "emptiest_Si_site_before_it_was_emptied": {"neighbours_A": {"Ni": [2.26, 2.31, 2.31, 2.36, 2.39, 2.39], "Si": [2.65, 2.65]}, "next_atom_beyond_those_A": 3.16, "Voronoi_volume_A3": 12.3}, "nearest_atom_to_that_site_now_A": 1.8, "C_to_that_A": 2.8, "host_atoms_well_off_their_sites": 1, "over_the_lowest_form_eV": {"r²SCAN": 0.58}}], "main_hops": [{"hop": 1, "between_forms": ["C", "D"], "atoms_that_move_A": [["Si", 1.82]], "Si_at_the_top": {"neighbours_A": {"C": [1.97], "Ni": [2.16, 2.2, 2.27, 2.33]}, "next_atom_beyond_those_A": 2.74, "Voronoi_volume_A3": 12.4, "Bader_charge_e": 1.04}, "top_over_its_two_ends_eV": {"r²SCAN": [0.77, 0.26]}, "top_over_the_lowest_form_eV": {"r²SCAN": 0.84}}, {"hop": 2, "between_forms": ["C", "C"], "atoms_that_move_A": [["C", 2.79]], "C_at_the_top": {"neighbours_A": {"Ni": [1.86, 1.9, 2.26, 2.29], "Si": [2.02]}, "next_atom_beyond_those_A": 2.62, "Voronoi_volume_A3": 11.5, "Bader_charge_e": -1.04}, "top_over_its_two_ends_eV": {"r²SCAN": [0.77, 0.77]}, "top_over_the_lowest_form_eV": {"r²SCAN": 0.84}}], "lowest_route_in_any_direction": {"hops_in_a_repeat": 6, "repeat_A": 3.35, "highest_hop": 2, "migration_barrier_eV": {"r²SCAN": 0.84, "PBEsol": 0.91, "RPBE": 0.76}}}], "at_the_boundary": [{"defect": "C in place of Si, with one Si vacancy", "searched": {"PET-MAD": {"starts": 146, "forms": 176, "paths": 564}, "r²SCAN": {"forms": 9, "paths": 7, "further_tops_looked_at": 22}}, "forms": [{"form": "A", "C": {"height_A": 0.72, "neighbours_A": {"Si": [1.89, 1.9], "Ni": [1.95, 2.06, 2.21]}, "next_atom_beyond_those_A": 2.79, "Voronoi_volume_A3": 10.0, "from_the_nearest_Si_site_A": 1.64, "Bader_charge_e": -1.85}, "emptiest_Si_site_before_it_was_emptied": {"height_A": 0.97, "neighbours_A": {"Ni": [2.28, 2.29, 2.29, 2.31, 2.33], "Si": [2.5, 2.54, 2.6]}, "next_atom_beyond_those_A": 3.17, "Voronoi_volume_A3": 12.1}, "nearest_atom_to_that_site_now_A": 1.07, "C_to_that_A": 2.49, "host_atoms_well_off_their_sites": 1, "over_the_lowest_form_eV": {"r²SCAN": 0.0}}, {"form": "B", "C": {"height_A": 0.0, "neighbours_A": {"Ni": [1.92, 2.04, 2.06], "Si": [1.95, 1.98]}, "next_atom_beyond_those_A": 2.54, "Voronoi_volume_A3": 10.3, "from_the_nearest_Si_site_A": 1.59, "Bader_charge_e": -1.73}, "emptiest_Si_site_before_it_was_emptied": {"height_A": 0.97, "neighbours_A": {"Ni": [2.28, 2.29, 2.29, 2.31, 2.33], "Si": [2.5, 2.54, 2.6]}, "next_atom_beyond_those_A": 3.17, "Voronoi_volume_A3": 12.1}, "nearest_atom_to_that_site_now_A": 1.07, "C_to_that_A": 2.42, "host_atoms_well_off_their_sites": 1, "over_the_lowest_form_eV": {"r²SCAN": 0.58}}, {"form": "C", "C": {"height_A": 0.94, "neighbours_A": {"Ni": [1.89, 1.91, 1.93], "Si": [1.91, 2.1]}, "next_atom_beyond_those_A": 2.72, "Voronoi_volume_A3": 9.5, "from_the_nearest_Si_site_A": 1.15, "Bader_charge_e": -1.59}, "emptiest_Si_site_before_it_was_emptied": {"height_A": 0.41, "neighbours_A": {"Ni": [2.31, 2.33, 2.35, 2.35, 2.44, 2.64, 2.64], "Si": [2.5, 2.6, 2.66]}, "next_atom_beyond_those_A": 3.26, "Voronoi_volume_A3": 11.8}, "nearest_atom_to_that_site_now_A": 2.19, "C_to_that_A": 4.12, "over_the_lowest_form_eV": {"r²SCAN": 0.81}}, {"form": "D", "C": {"height_A": 0.07, "neighbours_A": {"Ni": [1.88, 1.91, 1.93], "Si": [1.88, 2.07]}, "next_atom_beyond_those_A": 2.52, "Voronoi_volume_A3": 8.8, "from_the_nearest_Si_site_A": 0.96, "Bader_charge_e": -1.59}, "emptiest_Si_site_before_it_was_emptied": {"height_A": 0.97, "neighbours_A": {"Ni": [2.28, 2.29, 2.29, 2.31, 2.33], "Si": [2.5, 2.54, 2.6]}, "next_atom_beyond_those_A": 3.17, "Voronoi_volume_A3": 12.1}, "nearest_atom_to_that_site_now_A": 2.24, "C_to_that_A": 2.97, "host_atoms_well_off_their_sites": 1, "over_the_lowest_form_eV": {"r²SCAN": 0.92}}, {"form": "E", "C": {"height_A": 0.53, "neighbours_A": {"Ni": [1.84, 1.86, 2.05], "Si": [1.96, 2.03]}, "next_atom_beyond_those_A": 2.84, "Voronoi_volume_A3": 10.1, "from_the_nearest_Si_site_A": 1.47, "Bader_charge_e": -1.6}, "emptiest_Si_site_before_it_was_emptied": {"height_A": 0.97, "neighbours_A": {"Ni": [2.28, 2.29, 2.29, 2.31, 2.33], "Si": [2.5, 2.54, 2.6]}, "next_atom_beyond_those_A": 3.17, "Voronoi_volume_A3": 12.1}, "nearest_atom_to_that_site_now_A": 1.96, "C_to_that_A": 2.67, "over_the_lowest_form_eV": {"r²SCAN": 1.21}}], "main_hops": [{"hop": 1, "between_forms": ["D", "C"], "atoms_that_move_A": [["Si", 2.4], ["C", 1.73]], "C_at_the_top": {"height_A": 0.86, "neighbours_A": {"Ni": [1.89, 1.9, 1.97, 2.35], "Si": [1.96, 2.33]}, "next_atom_beyond_those_A": 2.9, "Voronoi_volume_A3": 9.6, "Bader_charge_e": -1.31}, "top_over_its_two_ends_eV": {"r²SCAN": [0.48, 0.59]}, "top_over_the_lowest_form_eV": {"r²SCAN": 1.4}}, {"hop": 2, "between_forms": ["E", "one that isn't listed"], "atoms_that_move_A": [["C", 0.99], ["Ni", 0.82]], "C_at_the_top": {"height_A": 0.3, "neighbours_A": {"Ni": [1.77, 1.81, 1.87]}, "next_atom_beyond_those_A": 2.43, "Voronoi_volume_A3": 10.8, "Bader_charge_e": -0.78}, "top_over_the_lowest_form_eV": {"r²SCAN": 1.4}}, {"hop": 3, "between_forms": ["E", "B"], "atoms_that_move_A": [["Ni", 1.82]], "Ni_at_the_top": {"height_A": 0.73, "neighbours_A": {"C": [1.89], "Ni": [2.24, 2.33], "Si": [2.35, 2.58]}, "next_atom_beyond_those_A": 2.59, "Voronoi_volume_A3": 12.2, "Bader_charge_e": 0.06}, "top_over_its_two_ends_eV": {"r²SCAN": [0.26, 0.89]}, "top_over_the_lowest_form_eV": {"r²SCAN": 1.47}}], "lowest_route_along_[001]": {"hops_in_a_repeat": 14, "repeat_A": {"[001]": 5.57, "[1-10]": 6.11}, "highest_hop": 3, "migration_barrier_eV": {"r²SCAN": 1.47, "PBEsol": 1.36, "RPBE": 1.32}}, "lowest_route_along_[1-10]": {"hops_in_a_repeat": 14, "repeat_A": {"[001]": 5.57, "[1-10]": 6.11}, "highest_hop": 3, "migration_barrier_eV": {"r²SCAN": 1.47, "PBEsol": 1.36, "RPBE": 1.32}}}], "result": {"in the perfect crystal": {"migration_barrier_eV": {"r²SCAN": 0.84, "PBEsol": 0.91, "RPBE": 0.76}}, "along [001]": {"migration_barrier_eV": {"r²SCAN": 1.47, "PBEsol": 1.36, "RPBE": 1.32}}, "along [1-10]": {"migration_barrier_eV": {"r²SCAN": 1.47, "PBEsol": 1.36, "RPBE": 1.32}}, "segregation_energy_eV_negative_if_bound": {"r²SCAN": -1.69, "PBEsol": -1.65, "RPBE": -1.53}, "easiest_top_over_the_lowest_state_in_the_perfect_crystal_eV": {"r²SCAN": -0.22, "PBEsol": -0.29, "RPBE": -0.21}, "easiest_direction_less_the_perfect_crystal_eV": {"r²SCAN": 0.63, "PBEsol": 0.46, "RPBE": 0.56}, "agreement": "The methods agree on the sign. In r²SCAN, PBEsol and RPBE the migration barrier is higher along the boundary. They span 0.17 eV, or 27% of the largest.", "with_the_segregation_energy_counted": {"about": "That difference plus the segregation energy is the change in the activation energy of the flux that this defect carries, while it's dilute and in equilibrium with the perfect crystal. A strongly bound one soon fills its sites, and then gains less. Another defect may carry more.", "easiest_direction_less_the_perfect_crystal_eV": {"r²SCAN": -1.06, "PBEsol": -1.2, "RPBE": -0.97}, "agreement": "The methods agree on the sign. In r²SCAN, PBEsol and RPBE that flux has a lower activation energy along the boundary. They span 0.23 eV, or 19% of the largest."}, "log10_rates": {"about": "The common logarithm of (kT/h) exp(−E/kT), per second, with that migration barrier as E. The prefactor is assumed, and entropies and correlation are left out, so it may be off by a few powers of ten. It's for a defect that is already there.", "at_100_C": {"easiest direction": {"r²SCAN": -7.0, "PBEsol": -5.5, "RPBE": -4.9, "spread": 2.1}, "perfect crystal": {"r²SCAN": 1.5, "PBEsol": 0.6, "RPBE": 2.6, "spread": 2.0}}, "at_400_C": {"easiest direction": {"r²SCAN": 2.1, "PBEsol": 3.0, "RPBE": 3.3, "spread": 1.2}, "perfect crystal": {"r²SCAN": 6.9, "PBEsol": 6.3, "RPBE": 7.5, "spread": 1.2}}}}, "structures": {"of": "C in place of Si, with one Si vacancy, at the boundary, relaxed in r²SCAN", "cell_A": [[5.5689, 6.1081, 0.0], [-5.5689, 6.1081, 0.0], [0.0, 0.0, 25.0817]], "boundary_at_z_A": 12.54, "symbols": "Ni Ni Ni Ni Ni Ni Ni Ni Ni Ni Ni Ni Si Si Si Si Si Si Si Si Si Si Si Si Ni Ni Ni Ni Ni Ni Ni Ni Ni Ni Ni Ni Ni Ni Ni Ni Ni Ni Ni Ni Ni Ni Ni Ni Ni Ni Ni Ni Ni Ni Ni Ni Ni Ni Ni Ni Ni Ni Ni Ni Ni Ni Ni Ni Ni Ni Ni Ni Ni Ni Ni Ni Ni Ni Ni Ni Ni Ni Ni Ni Si Si Si Si Si Si Si Si Si Si Si Si Si Si Si Si Si Si Si Si Si Si Si Si Si Si Si Si Si Si Si Si Si Si Si Si Si Si Si Si Si Si Si Si Si Si Si Si Si Si Si Si Si Si Si Si Si Si C", "lowest_form_A": [[5.26, 5.53, 0.01], [3.11, 4.83, 1.3], [0.39, 1.62, 1.34], [3.17, 4.68, 23.75], [0.33, 1.78, 23.78], [2.47, 2.48, 25.08], [5.26, 11.64, 0.01], [3.11, 10.94, 1.3], [0.39, 7.73, 1.34], [3.17, 10.78, 23.75], [0.33, 7.89, 23.78], [2.47, 8.59, 25.08], [4.61, 3.31, 0.41], [3.81, 0.9, 0.97], [0.95, 5.47, 1.93], [3.74, 2.42, 23.15], [1.02, 3.96, 24.11], [1.82, 0.26, 24.67], [4.61, 9.42, 0.41], [3.81, 7.01, 0.97], [0.95, 11.58, 1.93], [3.74, 8.52, 23.15], [1.02, 10.06, 24.11], [1.82, 6.37, 24.67], [5.23, 3.76, 2.75], [2.46, 0.78, 2.88], [0.34, 5.9, 4.19], [3.13, 2.92, 4.23], [5.23, 1.92, 5.59], [2.45, 5.04, 5.63], [0.34, 4.04, 7.0], [3.12, 1.04, 7.08], [5.22, 0.06, 8.4], [2.44, 3.18, 8.43], [0.32, 2.17, 9.78], [3.13, 5.33, 9.88], [2.35, 1.26, 11.25], [5.18, 4.34, 11.24], [4.12, 2.52, 12.48], [0.34, 0.49, 12.54], [2.46, 1.23, 13.88], [5.21, 4.44, 13.86], [0.37, 2.35, 15.25], [3.12, 5.29, 15.23], [5.24, 0.2, 16.65], [2.44, 3.18, 16.7], [0.36, 4.15, 18.03], [3.12, 1.02, 18.1], [5.24, 2.02, 19.46], [2.46, 5.01, 19.5], [0.35, 5.99, 20.85], [3.13, 2.87, 20.89], [5.24, 3.84, 22.2], [2.44, 0.71, 22.33], [5.23, 9.86, 2.75], [2.46, 6.89, 2.88], [0.34, 12.01, 4.19], [3.13, 9.02, 4.22], [5.23, 8.03, 5.57], [2.45, 11.16, 5.61], [0.33, 10.14, 6.98], [3.12, 7.16, 7.05], [5.21, 6.16, 8.37], [2.46, 9.3, 8.42], [0.28, 8.24, 9.81], [3.12, 11.42, 9.83], [2.31, 7.52, 11.24], [5.36, 10.27, 11.3], [3.12, 9.73, 12.5], [0.41, 6.57, 12.52], [2.42, 7.5, 13.89], [5.32, 10.54, 13.8], [0.33, 8.44, 15.23], [3.14, 11.42, 15.34], [5.23, 6.3, 16.64], [2.46, 9.28, 16.68], [0.35, 10.25, 18.04], [3.14, 7.14, 18.1], [5.24, 8.13, 19.48], [2.45, 11.12, 19.51], [0.35, 12.1, 20.86], [3.13, 8.98, 20.89], [5.24, 9.95, 22.2], [2.44, 6.82, 22.33], [1.9, 3.07, 2.26], [4.68, 1.52, 3.3], [3.71, 5.15, 3.66], [0.93, 3.64, 4.69], [1.87, 1.2, 5.14], [4.64, 5.76, 6.11], [3.7, 3.31, 6.52], [0.91, 1.78, 7.51], [1.86, 5.44, 7.95], [4.65, 3.89, 8.95], [3.68, 1.48, 9.42], [1.99, 3.49, 10.72], [6.47, -0.13, 10.32], [0.92, 2.62, 12.91], [2.32, 5.37, 13.02], [4.67, 0.62, 14.37], [3.66, 3.03, 14.74], [0.95, 4.6, 15.72], [1.86, 0.92, 16.16], [4.63, 2.44, 17.15], [3.71, 4.9, 17.55], [0.92, 0.3, 18.58], [1.86, 2.74, 18.97], [4.65, 4.28, 19.95], [3.73, 0.61, 20.4], [0.94, 2.11, 21.43], [1.89, 4.59, 21.78], [4.68, 0.02, 22.82], [1.89, 9.18, 2.26], [4.67, 7.63, 3.29], [3.71, 11.26, 3.66], [0.93, 9.74, 4.68], [1.86, 7.31, 5.13], [4.65, 11.87, 6.12], [3.72, 9.43, 6.5], [0.9, 7.9, 7.56], [1.84, 11.54, 7.92], [4.68, 10.02, 8.98], [3.66, 7.54, 9.34], [0.84, 12.1, 10.33], [1.77, 9.76, 10.61], [4.43, 8.05, 11.68], [3.85, 11.94, 12.08], [0.87, 8.87, 12.76], [1.78, 11.26, 13.45], [4.6, 6.73, 14.33], [3.75, 9.17, 14.73], [0.9, 10.67, 15.77], [1.88, 7.03, 16.13], [4.65, 8.54, 17.16], [3.73, 10.99, 17.58], [0.94, 6.42, 18.56], [1.87, 8.86, 18.96], [4.65, 10.39, 19.95], [3.72, 6.71, 20.41], [0.93, 8.22, 21.42], [1.88, 10.69, 21.79], [4.68, 6.14, 22.83], [3.31, 4.3, 11.82]], "top_of_the_easiest_route_A": [[5.26, 5.53, 0.01], [3.11, 4.83, 1.3], [0.39, 1.62, 1.34], [3.17, 4.68, 23.75], [0.33, 1.78, 23.78], [2.47, 2.48, 25.08], [5.26, 11.64, 0.01], [3.11, 10.94, 1.3], [0.39, 7.73, 1.34], [3.17, 10.78, 23.75], [0.33, 7.89, 23.78], [2.47, 8.59, 25.08], [4.61, 3.31, 0.41], [3.81, 0.9, 0.97], [0.95, 5.47, 1.93], [3.74, 2.42, 23.15], [1.02, 3.96, 24.11], [1.82, 0.26, 24.67], [4.61, 9.42, 0.41], [3.81, 7.01, 0.97], [0.95, 11.58, 1.93], [3.74, 8.52, 23.15], [1.02, 10.06, 24.11], [1.82, 6.37, 24.67], [5.23, 3.77, 2.75], [2.47, 0.8, 2.88], [0.36, 5.96, 4.19], [3.15, 2.97, 4.22], [5.26, 2.0, 5.58], [2.47, 5.13, 5.61], [0.38, 4.15, 6.96], [3.16, 1.18, 7.06], [5.24, 0.25, 8.41], [2.49, 3.33, 8.38], [0.38, 2.35, 9.76], [3.16, 5.47, 9.81], [2.38, 1.42, 11.42], [5.45, 4.58, 11.05], [3.96, 3.09, 11.81], [0.28, 0.44, 12.55], [2.44, 1.06, 13.88], [5.16, 4.33, 13.74], [0.27, 2.22, 15.3], [3.07, 5.12, 15.21], [5.2, 0.05, 16.65], [2.42, 3.04, 16.65], [0.31, 4.04, 18.01], [3.1, 0.92, 18.08], [5.21, 1.95, 19.45], [2.42, 4.93, 19.49], [0.33, 5.95, 20.85], [3.11, 2.82, 20.89], [5.24, 3.82, 22.2], [2.44, 0.69, 22.34], [5.23, 9.88, 2.75], [2.46, 6.91, 2.88], [0.36, 12.06, 4.19], [3.15, 9.07, 4.22], [5.26, 8.1, 5.56], [2.48, 11.24, 5.59], [0.39, 10.26, 6.96], [3.15, 7.27, 7.04], [5.27, 6.31, 8.37], [2.51, 9.43, 8.4], [0.36, 8.45, 9.86], [3.23, 11.64, 9.79], [2.43, 7.57, 11.24], [5.4, 10.46, 11.25], [3.11, 9.66, 12.54], [0.42, 6.44, 12.56], [2.44, 7.22, 13.79], [5.09, 10.47, 13.86], [0.29, 8.3, 15.15], [3.04, 11.27, 15.35], [5.18, 6.17, 16.67], [2.39, 9.15, 16.67], [0.3, 10.15, 18.02], [3.08, 7.03, 18.08], [5.22, 8.06, 19.46], [2.43, 11.04, 19.51], [0.32, 12.05, 20.86], [3.11, 8.92, 20.89], [5.24, 9.93, 22.2], [2.44, 6.8, 22.34], [1.9, 3.08, 2.25], [4.68, 1.55, 3.29], [3.74, 5.19, 3.66], [0.97, 3.7, 4.67], [1.88, 1.27, 5.13], [4.66, 5.86, 6.11], [3.76, 3.42, 6.49], [0.97, 1.91, 7.5], [1.86, 5.58, 7.9], [4.7, 4.05, 8.93], [3.74, 1.7, 9.53], [2.0, 3.66, 10.65], [6.51, 0.03, 10.29], [1.67, 4.44, 13.25], [3.7, 5.77, 12.14], [4.62, 0.46, 14.42], [3.63, 2.9, 14.64], [0.88, 4.45, 15.7], [1.81, 0.8, 16.15], [4.62, 2.31, 17.12], [3.64, 4.77, 17.53], [0.89, 0.21, 18.58], [1.85, 2.66, 18.95], [4.63, 4.22, 19.95], [3.7, 0.55, 20.4], [0.91, 2.07, 21.42], [1.88, 4.56, 21.78], [4.68, 0.02, 22.83], [1.9, 9.19, 2.25], [4.67, 7.66, 3.29], [3.74, 11.3, 3.65], [0.96, 9.8, 4.67], [1.87, 7.38, 5.13], [4.66, 11.97, 6.12], [3.76, 9.53, 6.48], [0.95, 8.04, 7.55], [1.9, 11.68, 7.89], [4.71, 10.19, 8.92], [3.74, 7.72, 9.33], [1.03, 12.34, 10.25], [1.97, 9.9, 10.6], [4.68, 8.27, 11.74], [3.79, 11.88, 12.14], [0.79, 8.73, 12.62], [1.7, 11.16, 13.41], [4.62, 6.63, 14.41], [3.64, 8.96, 14.73], [0.83, 10.54, 15.74], [1.84, 6.9, 16.06], [4.58, 8.43, 17.17], [3.66, 10.87, 17.57], [0.89, 6.32, 18.56], [1.84, 8.77, 18.96], [4.64, 10.32, 19.95], [3.69, 6.65, 20.39], [0.91, 8.18, 21.42], [1.88, 10.67, 21.79], [4.68, 6.13, 22.83], [2.52, 2.74, 12.97]]}, "run_times": ["search for forms and paths on the learned potential PET-MAD (143 atoms): 7,164 s on 16 vCPUs (AMD EPYC).", "r²SCAN relaxations of forms, paths and saddles in the DFT code, 11 runs (143 atoms): 11 to 196 s each on one H100.", "force constants on the learned potential PET-MAD, from which DFT's optimiser starts, 9 runs (143 atoms): 34 to 118 s each on 8 vCPUs (AMD EPYC, Intel Xeon).", "search for forms and paths on the learned potential PET-MAD, 11 runs (95 to 143 atoms): 2 to 584 s each on 8 vCPUs (AMD EPYC, Intel Xeon).", "r²SCAN single point, with a search for lower electronic states, in the DFT code, 8 runs (143 atoms): 37 to 45 s each on one H100.", "PBEsol stresses of the perfect crystal, for its lattice, in the DFT code (8 atoms): 54 s on 16 vCPUs (AMD EPYC).", "PBEsol single point, with a search for lower electronic states, in the DFT code, 3 runs (143 to 144 atoms): 21 to 29 s each on one H100.", "RPBE stresses of the perfect crystal, for its lattice, in the DFT code (8 atoms): 49 s on 16 vCPUs (AMD EPYC).", "RPBE single point, with a search for lower electronic states, in the DFT code, 3 runs (143 to 144 atoms): 21 to 23 s each on one H100.", "r²SCAN single point, with a search for lower electronic states, in the DFT code (144 atoms): 32 s on one H200.", "r²SCAN relaxations of forms, paths and saddles in the DFT code, 7 runs (95 atoms): 187 to 1,149 s each on 8 vCPUs (AMD EPYC 9755, Intel Xeon Platinum 8488C).", "r²SCAN single point, with a search for lower electronic states, in the DFT code, 7 runs (95 to 96 atoms): 413 to 787 s each on 8 vCPUs (AMD EPYC, AMD EPYC 9755, Intel Xeon).", "PBEsol single point, with a search for lower electronic states, in the DFT code, 5 runs (95 to 96 atoms): 215 to 574 s each on 8 vCPUs (AMD EPYC, AMD EPYC 9755, Intel Xeon).", "RPBE single point, with a search for lower electronic states, in the DFT code, 5 runs (95 to 96 atoms): 216 to 295 s each on 8 vCPUs (AMD EPYC 9755, Intel Xeon)."]}